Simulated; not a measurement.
{"title": "Ordered monolayers of R–C≡CH (R = octadecyl) on bare Ru(0001)", "method": "Plane-wave PAW DFT in VASP 6.6.1, at 0 K with no vibrations. rev-vdW-DF2 relaxed the structures, and r²SCAN+rVV10, optB88-vdW and BEEF-vdW are single points on those. The three vdW-DFs use VASP's recommended PAW datasets at 500 eV, and r²SCAN+rVV10 harder ones at 600 eV. The single points have real-space projectors, a dipole correction and on a metal a finer mesh of k-points than the relaxations. Smearing is Gaussian, of 0.15 eV on a metal and otherwise 0.03, and energies are extrapolated to none. At each density, rigid molecules with extended chains were packed from random starts, the learned potential PET-MAD-S with D3 relaxed and varied the best of those, and DFT relaxed the lowest few. The free molecule is the lowest of up to four conformers, with its chain extended.", "known_errors": "This kind of calculation missed our marks against measured monolayers, each of which was compared at its measured density, or else at the one with the lowest energy per molecule. For 33 layers the change of work function was off by 0.5 to 0.6 eV (69 to 87%, by the functional), mostly too negative, which is about as poor as guessing one value. Only 8 of those were measured from a clean face, and there rev-vdW-DF2 was off by 0.4 eV (56%). The tilts of 22 were off by 23° (109%), mostly too large. The thicknesses of 13 were off by 18%, and the densities of 18 by 19%, both mostly too small. The energies are unchecked. A second, harder search of 55 random layers found a packing over 0.1 eV lower for 3 of them, by up to 0.3 eV (16%). It moved their changes of work function, which depend strongly on the packing, by about 0.14 eV (12%) on average, and by up to 1.6 eV. Finer k-points moved 16 layers' energies by at most 0.02 eV (0.3% on average). The layer is a perfect crystal with at most three molecules in its cell, on a flat face. So small a cell can space the heads unevenly, which overstates a layer's crowding. A real layer has disordered chains, domains and pinholes, and may rebuild the face, as thiolates do on Cu, Ag and Au by binding adatoms. The search started from the stated form of the head, with acidic protons free to move, so another form may be lower. No barrier to forming the layer, or to its falling apart, was calculated. The energies leave out the entropy that a gas loses on binding, and any solvent, so they don't by themselves say which density forms. ", "face": {"name": "bare Ru(0001)", "made": "The slab was cut from the bulk crystal, with 4 atomic layers. The lowest 2 are held at the bulk's places. It keeps the lattice constants of r²SCAN+rVV10, and was relaxed again in each layer's own cell."}, "molecule": {"formula": "C₂₀H₃₈", "smiles": "C#CCCCCCCCCCCCCCCCCCC", "R": "octadecyl"}, "equation": "R–C≡CH → RCC* + ½ H₂", "notation": "* marks what is on the face, and a negative energy is downhill from the clean face and the gas. A tilt is from the face's normal, and the thickness runs from the clean face's highest atom to each molecule's highest, both other than H, and is averaged over the cell's molecules. The change of work function is that of the vacuum level over the face, against that under the slab.", "layers": [{"molecules_per_nm²": 5.29, "area_per_molecule_Å²": 18.9, "molecules_in_the_cell": 1, "k_points": "10×10", "energy_of_the_equation_per_molecule_eV": {"rev-vdW-DF2": -3.87, "r²SCAN+rVV10": -4.02, "optB88-vdW": -4.24, "BEEF-vdW": -3.26}, "energy_per_area_in_rev-vdW-DF2_eV_per_nm²": -20.5, "change_of_work_function_eV": {"rev-vdW-DF2": -1.53, "r²SCAN+rVV10": -1.51, "optB88-vdW": -1.45, "BEEF-vdW": -1.35}, "work_function_of_the_clean_slab_eV": {"rev-vdW-DF2": 5.35, "r²SCAN+rVV10": 5.16, "optB88-vdW": 5.31, "BEEF-vdW": 5.23}, "tilt_of_each_tail_degrees": [2], "thickness_Å": 24.7, "gauche_bonds_within_the_cell's_tails": 0, "each_molecule's_bonds_to_the_face_Å": ["C–Ru 1.98, C–Ru 2.04, C–Ru 2.04, C–Ru 2.25, C–Ru 2.26, C–Ru 2.30"], "packings_relaxed_with_the_potential": 51, "DFT's_other_packings_above_it_eV_per_molecule": [0.0, 0.05]}, {"molecules_per_nm²": 4.54, "area_per_molecule_Å²": 22.0, "molecules_in_the_cell": 2, "k_points": "5×9", "energy_of_the_equation_per_molecule_eV": {"rev-vdW-DF2": -3.96, "r²SCAN+rVV10": -4.18, "optB88-vdW": -4.35, "BEEF-vdW": -3.04}, "energy_per_area_in_rev-vdW-DF2_eV_per_nm²": -17.9, "change_of_work_function_eV": {"rev-vdW-DF2": -1.37, "r²SCAN+rVV10": -1.37, "optB88-vdW": -1.33, "BEEF-vdW": -1.21}, "work_function_of_the_clean_slab_eV": {"rev-vdW-DF2": 5.37, "r²SCAN+rVV10": 5.16, "optB88-vdW": 5.32, "BEEF-vdW": 5.23}, "tilt_of_each_tail_degrees": [37, 39], "thickness_Å": 20.0, "gauche_bonds_within_the_cell's_tails": 0, "each_molecule's_bonds_to_the_face_Å": ["C–Ru 1.99, C–Ru 2.03, C–Ru 2.06, C–Ru 2.21, C–Ru 2.27, C–Ru 2.35", "C–Ru 1.98, C–Ru 2.03, C–Ru 2.03, C–Ru 2.24, C–Ru 2.25, C–Ru 2.26"], "packings_relaxed_with_the_potential": 80, "DFT's_other_packings_above_it_eV_per_molecule": [0.11, 0.16]}, {"molecules_per_nm²": 3.97, "area_per_molecule_Å²": 25.2, "molecules_in_the_cell": 1, "k_points": "9×9", "energy_of_the_equation_per_molecule_eV": {"rev-vdW-DF2": -4.08, "r²SCAN+rVV10": -4.31, "optB88-vdW": -4.49, "BEEF-vdW": -3.22}, "energy_per_area_in_rev-vdW-DF2_eV_per_nm²": -16.2, "change_of_work_function_eV": {"rev-vdW-DF2": -1.28, "r²SCAN+rVV10": -1.29, "optB88-vdW": -1.24, "BEEF-vdW": -1.12}, "work_function_of_the_clean_slab_eV": {"rev-vdW-DF2": 5.39, "r²SCAN+rVV10": 5.16, "optB88-vdW": 5.32, "BEEF-vdW": 5.23}, "tilt_of_each_tail_degrees": [46], "thickness_Å": 17.8, "gauche_bonds_within_the_cell's_tails": 0, "each_molecule's_bonds_to_the_face_Å": ["C–Ru 1.96, C–Ru 2.11, C–Ru 2.13, C–Ru 2.20, C–Ru 2.23, C–Ru 2.43"], "packings_relaxed_with_the_potential": 65, "DFT's_other_packings_above_it_eV_per_molecule": [0.0, 0.1]}], "between_the_densities": {"molecules_per_nm²_with_the_lowest_energy_per_molecule": {"rev-vdW-DF2": 3.97, "r²SCAN+rVV10": 3.97, "optB88-vdW": 3.97, "BEEF-vdW": 5.29}, "one_density_is_within_0.05_eV_of_the_lowest_in_every_method": true, "energy_of_each_added_molecule_eV": {"from 3.97 to 4.54 per nm²": {"rev-vdW-DF2": -3.1, "r²SCAN+rVV10": -3.3, "optB88-vdW": -3.4, "BEEF-vdW": -1.8}, "from 4.54 to 5.29 per nm²": {"rev-vdW-DF2": -3.3, "r²SCAN+rVV10": -3.1, "optB88-vdW": -3.6, "BEEF-vdW": -4.6}}, "note": "An added molecule's energy is a small difference between two layers, which magnifies their errors several times."}, "structure_of_one_layer": {"molecules_per_nm²": 4.54, "cell_Å": [[-9.44, 2.336, 0.0], [0.0, -4.671, 0.0], [0.0, 0.0, 48.0]], "atoms_Å": ["Ru -6.74 -0.78 1.00 held", "Ru -5.39 -1.56 3.13 held", "Ru -6.74 -0.75 5.26", "Ru -5.45 -1.60 7.36", "Ru -8.09 1.56 1.00 held", "Ru -6.74 0.78 3.13 held", "Ru -8.10 1.56 5.28", "Ru -6.74 0.79 7.33", "Ru -4.05 -0.78 1.00 held", "Ru -2.70 -1.56 3.13 held", "Ru -4.04 -0.77 5.22", "Ru -2.67 -1.57 7.38", "Ru -5.39 -3.11 1.00 held", "Ru -4.05 0.78 3.13 held", "Ru -5.38 -3.11 5.29", "Ru -4.05 0.86 7.56", "Ru -1.35 -0.78 1.00 held", "Ru 0.00 -1.56 3.13 held", "Ru -1.33 -0.76 5.30", "Ru 0.01 -1.46 7.53", "Ru -2.70 -3.11 1.00 held", "Ru -1.35 -3.89 3.13 held", "Ru -2.72 -3.10 5.29", "Ru -1.38 -3.90 7.36", "Ru 0.00 -3.11 1.00 held", "Ru -8.09 -1.56 3.13 held", "Ru -0.01 -3.11 5.21", "Ru -8.01 -1.60 7.35", "C -4.05 -0.81 8.65", "C -4.18 -2.13 9.09", "C -4.38 -2.61 10.51", "C -3.10 -3.01 11.25", "C -3.41 -3.68 12.60", "C -2.18 -4.02 13.44", "C -2.51 -4.83 14.70", "C -1.28 -5.19 15.55", "C -1.62 -6.06 16.76", "C -0.39 -6.45 17.59", "C -0.73 -7.34 18.79", "C 0.49 -7.75 19.62", "C 0.14 -8.64 20.81", "C 1.36 -9.06 21.64", "C 1.01 -9.95 22.83", "C 2.22 -10.36 23.66", "C 1.86 -11.24 24.86", "C 3.06 -11.64 25.71", "C 2.69 -12.51 26.92", "C 3.89 -12.90 27.77", "H -5.06 -3.48 10.50", "H -4.89 -1.80 11.08", "H -2.52 -3.70 10.61", "H -2.46 -2.12 11.41", "H -3.97 -4.62 12.40", "H -4.09 -3.04 13.19", "H -1.65 -3.09 13.73", "H -1.46 -4.60 12.83", "H -3.03 -5.76 14.41", "H -3.23 -4.26 15.33", "H -0.55 -5.72 14.91", "H -0.78 -4.26 15.88", "H -2.13 -6.98 16.42", "H -2.34 -5.53 17.41", "H 0.12 -5.53 17.95", "H 0.34 -6.97 16.95", "H -1.46 -6.82 19.44", "H -1.25 -8.25 18.43", "H 1.01 -6.84 19.98", "H 1.22 -8.27 18.97", "H -0.38 -9.55 20.45", "H -0.58 -8.12 21.46", "H 1.88 -8.15 22.00", "H 2.09 -9.58 20.99", "H 0.28 -9.42 23.47", "H 0.49 -10.86 22.46", "H 2.95 -10.89 23.02", "H 2.74 -9.45 24.03", "H 1.12 -10.71 25.49", "H 1.35 -12.16 24.50", "H 3.80 -12.19 25.08", "H 3.58 -10.73 26.07", "H 2.18 -13.42 26.56", "H 1.95 -11.97 27.54", "H 4.64 -13.45 27.18", "H 4.39 -12.00 28.19", "H 3.60 -13.54 28.62", "C -9.40 -0.79 8.60", "C -9.42 -2.12 9.03", "C -9.44 -2.57 10.47", "C -8.19 -3.33 10.93", "C -8.36 -3.80 12.37", "C -7.22 -4.70 12.87", "C -7.45 -5.16 14.31", "C -6.35 -6.07 14.85", "C -6.60 -6.50 16.29", "C -5.50 -7.40 16.85", "C -5.74 -7.81 18.30", "C -4.64 -8.70 18.86", "C -4.87 -9.11 20.32", "C -3.77 -10.00 20.88", "C -4.00 -10.41 22.33", "C -2.90 -11.30 22.90", "C -3.16 -11.71 24.35", "C -2.06 -12.59 24.95", "C -2.34 -13.01 26.39", "C -1.23 -13.88 26.98", "H -10.32 -3.22 10.62", "H -9.57 -1.68 11.11", "H -8.03 -4.20 10.26", "H -7.30 -2.68 10.82", "H -9.31 -4.36 12.46", "H -8.45 -2.93 13.04", "H -6.26 -4.15 12.81", "H -7.12 -5.57 12.20", "H -8.43 -5.69 14.37", "H -7.55 -4.27 14.96", "H -6.27 -6.97 14.20", "H -5.38 -5.55 14.78", "H -7.58 -7.02 16.36", "H -6.69 -5.59 16.93", "H -4.53 -6.88 16.77", "H -5.42 -8.31 16.22", "H -5.83 -6.90 18.93", "H -6.71 -8.32 18.39", "H -3.66 -8.18 18.78", "H -4.55 -9.61 18.24", "H -5.84 -9.63 20.40", "H -4.96 -8.20 20.94", "H -2.79 -9.48 20.80", "H -3.68 -10.91 20.25", "H -4.10 -9.50 22.96", "H -4.98 -10.93 22.41", "H -2.80 -12.21 22.28", "H -1.93 -10.78 22.83", "H -3.27 -10.80 24.97", "H -4.13 -12.24 24.42", "H -1.94 -13.50 24.32", "H -1.09 -12.06 24.89", "H -3.30 -13.56 26.43", "H -2.47 -12.11 27.01", "H -1.07 -14.79 26.38", "H -0.27 -13.33 27.00", "H -1.45 -14.19 28.01"]}, "run_times": ["rev-vdW-DF2 relaxation of a molecule in VASP, with the learned potential PET-MAD-S choosing the steps (58 atoms): 592 s on 32 vCPUs (AMD EPYC).", "single points of a molecule in VASP, in rev-vdW-DF2, optB88-vdW, BEEF-vdW (58 atoms): 453 s on 32 vCPUs (Intel Xeon).", "single points of a molecule in VASP, in r²SCAN+rVV10 (58 atoms): 410 s on 32 vCPUs (AMD EPYC).", "rev-vdW-DF2 relaxation of a molecule in VASP, with the learned potential PET-MAD-S choosing the steps (2 atoms): 160 s on 8 vCPUs (AMD EPYC).", "single points of a molecule in VASP, in rev-vdW-DF2, optB88-vdW, BEEF-vdW (2 atoms): 206 s on 8 vCPUs (AMD EPYC).", "single points of a molecule in VASP, in r²SCAN+rVV10 (2 atoms): 183 s on 8 vCPUs (AMD EPYC).", "search over packings with the learned potential PET-MAD-S and D3, 2 runs (69 to 73 atoms): 398 to 403 s each on 16 vCPUs (AMD EPYC, Intel Xeon).", "rev-vdW-DF2 relaxation in VASP, with the learned potential PET-MAD-S choosing the steps, 10 runs (69 to 142 atoms): 1,445 to 7,210 s each on 32 vCPUs (AMD EPYC, Intel Xeon).", "rev-vdW-DF2 relaxation in VASP, with the learned potential PET-MAD-S choosing the steps, 8 runs (12 to 28 atoms): 1,094 to 5,072 s each on 16 vCPUs (AMD EPYC, Intel Xeon).", "single points in VASP, in rev-vdW-DF2, optB88-vdW, BEEF-vdW, 4 runs (69 to 142 atoms): 2,524 to 12,246 s each on 32 vCPUs (AMD EPYC).", "single points in VASP, in r²SCAN+rVV10, 6 runs (12 to 142 atoms): 2,171 to 10,003 s each on 32 vCPUs (AMD EPYC, Intel Xeon).", "single points in VASP, in rev-vdW-DF2, with spin, 3 runs (69 to 142 atoms): 1,281 to 3,059 s each on 32 vCPUs (AMD EPYC).", "single points in VASP, in rev-vdW-DF2, optB88-vdW, BEEF-vdW, 4 runs (12 to 28 atoms): 4,582 to 7,206 s each on 16 vCPUs (AMD EPYC, Intel Xeon).", "search over packings with the learned potential PET-MAD-S and D3 (142 atoms): 1,166 s on 32 vCPUs (Intel Xeon)."]}